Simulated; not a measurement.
{"formula": "FrGa3Cl8", "space_group": "C2/m", "property": "Bader charges", "method": {"name": "r²SCAN+rVV10, with Bader's analysis of the density", "program": "our DFT code", "known_error": "In our tests on over 100 crystals, our DFT code's and VASP's mean charges of an element differed by 0.01 e in the median, and by about 0.3 e at most, in perchlorates, where our DFT code's match a calculation with all the electrons."}, "notes": ["Sites are numbered by element in the order of the structure's list, and are given only where an element's atoms differ by 0.05 e or more.", "A Bader charge is not an oxidation state: in a salt it's usually smaller, and in an alloy it also counts how the atoms share the space.", "Our own script averages the atoms' charges, and gives any maximum of the density on a bond between two like atoms of a non-metal or metalloid to those atoms.", "The values leave out spin–orbit coupling.", "The remaining notes are on the crystal's structure and ground state.", "Nearly all the compounds of Fr from which the hull is built are copies of like elements' compounds, so a missing competing phase is likelier than usual.", "The gap of a halide in r²SCAN+rVV10 is typically 25 to 35% too narrow, by our tests."], "structure": {"cell": {"a": 9.952, "b": 7.169, "c": 10.629, "beta": 96.63}, "sites": [["Fr", "2a", 0, 0, 0], ["Ga", "2c", 0, 0, 0.5], ["Ga", "4i", 0.4406, 0, 0.7246], ["Cl", "4i", 0.308, 0, 0.5474], ["Cl", "4i", 0.342, 0, 0.8982], ["Cl", "8j", 0.0711, 0.2534, 0.7295]], "relaxed_in": "r²SCAN+rVV10", "starting_structure": "a guess, made by putting other elements into another crystal's structure, with its cell estimated from like compounds, by learned potentials and a fit to DFT's volumes"}, "values": {"mean_charges_e": {"Fr": 0.91, "Ga": 1.37, "Cl": -0.63}, "charges_of_unlike_sites_e": {"Ga1": 0.8, "Ga2": 1.65}, "mean_basin_volumes_Å3": {"Fr": 43.6, "Ga": 15.8, "Cl": 33.1}}, "ground_state": {"method": "r²SCAN+rVV10", "program": "our DFT code", "energy_above_hull_meV_per_atom": 49, "magnetic_order": "none"}, "notes_on_the_results": {"notes": ["The basins leave out 6% of the cell, where the density is under 0.001 electrons per bohr³."]}, "run_times": {"this_property": ["Our DFT code, r²SCAN+rVV10 single point with Bader charges (12 atoms, 108 k-points): 20 s on 16 vCPUs (Intel Xeon)."]}}